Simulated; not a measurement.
{"formula": "Mn8Ge2B3", "space_group": "Pmmn", "property": "Bader charges", "method": {"name": "r²SCAN, with Bader's analysis of the density", "program": "our DFT code", "known_error": "In our tests on over 100 crystals, our DFT code's and VASP's mean charges of an element differed by 0.01 e in the median, and by about 0.3 e at most, in perchlorates, where our DFT code's match a calculation with all the electrons."}, "notes": ["Sites are numbered by element in the order of the structure's list, and are given only where an element's atoms differ by 0.05 e or more.", "A Bader charge is not an oxidation state: in a salt it's usually smaller, and in an alloy it also counts how the atoms share the space.", "Our own script averages the atoms' charges, and gives any maximum of the density on a bond between two like atoms of a non-metal or metalloid to those atoms.", "Electrons between the atoms, as in an electride, count as an atom's unless the density has a maximum there.", "The remaining notes are on the crystal's structure and ground state.", "A non-collinear magnetic order, of which none was calculated, may be lower.", "r²SCAN can give a metal moments that are too large, or that the real one lacks, and can choose the wrong order.", "r²SCAN's large moments on Mn made several metals' volumes over 5% too large in our tests."], "caution": "The crystal's structure or ground state is in some doubt; see the notes after the results.", "values": {"mean_charges_e": {"Mn": 0.54, "Ge": -0.83, "B": -0.88}, "charges_of_unlike_sites_e": {"Mn1": 0.51, "Mn2": 0.46, "Mn3": 0.66, "Mn4": 0.59, "Mn5": 0.41, "B1": -1.08, "B2": -0.78}, "mean_basin_volumes_Å3": {"Mn": 10.9, "Ge": 17.7, "B": 9.1}}, "structure": {"origin_choice": 2, "cell": {"a": 3.013, "b": 15.412, "c": 6.463}, "sites": [["Mn", "2a", 0.25, 0.25, 0.0812], ["Mn", "2b", 0.25, 0.75, 0.2885], ["Mn", "4e", 0.25, 0.0319, 0.2099], ["Mn", "4e", 0.25, 0.1065, 0.6416], ["Mn", "4e", 0.25, 0.6647, 0.6536], ["Ge", "4e", 0.25, 0.622, 0.0398], ["B", "2a", 0.25, 0.25, 0.4761], ["B", "4e", 0.25, 0.5299, 0.5308]], "relaxed_in": "r²SCAN", "starting_structure": "a guess, made by putting other elements into another crystal's structure, and relaxing or resizing it with learned potentials"}, "ground_state": {"method": "r²SCAN", "program": "our DFT code", "energy_above_hull_meV_per_atom": 47, "magnetic_order": "antiferromagnetic"}, "notes_on_the_results": {"notes": ["The remaining notes are on the crystal's structure and ground state.", "Against the structure on which the magnetic orders were first compared, the lowest one's relaxation strains the crystal by up to 2.4% and shifts atoms by up to 0.11 Å."]}, "run_times": {"this_property": ["Our DFT code, r²SCAN single point with Bader charges (52 atoms, 144 k-points, spin-polarised): 2.9 min on 16 vCPUs (AMD EPYC)."]}}